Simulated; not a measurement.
{"series": "Core-level shifts of the host's atoms around a guest on a site of Ga next to an interstitial N in wurtzite GaN", "what_changes": "the guest and the charge, and with them at times the shape or the kind of site", "about": "These values are gathered from the members' own records, and the series may have further members that aren't given here. A pair of members is compared in the methods that have both. The methods disagree on it if two put it in opposite orders, each by more than any stated margin, and it's otherwise too close to tell if one is within that margin. Signs are counted likewise. A percentage is null where the mean size is within the margin. Agreement between methods doesn't show that they're right.", "quantities": [{"quantity": "the Ga 2p shift of the defect's own Ga, or else of the one whose bonds it changes most, or if our count of bonds finds none, of the one within 5.5 Å that has the largest initial-state shift, against its own site in the perfect crystal (or, if it's on none, the mean of the sites), in eV", "methods_and_checks": ["Each is a ΔSCF shift in VASP, with a whole core hole, on r²SCAN's structure in a cell of 156 sites, and is positive for a higher binding energy. A small v is a vacancy. This method missed its lab check: r²SCAN's shifts of hosts' atoms were a mean 56% off those measured for the same bonds at surfaces, at interfaces and in films, mostly too large at charged defects and too small at neutral ones, and its shifts of guests were 89% off. That of Si–H in silicon had the wrong sign, and no metal's line was checked."], "members": [{"member": "Al_Ga–N_i(+3)", "note": "The Ga is on or near a site of its own, 2.8 Å from the nearest part of the defect, and has 4 N at 1.87 to 2.34 Å.", "r²SCAN": 1.88, "HSE06": 1.98, "PBEsol": 1.79}, {"member": "Al_Ga–N_i(-1)", "note": "The Ga is on or near a site of its own, 1.8 Å from the nearest part of the defect, and has 4 N at 1.80 to 1.96 Å. It was chosen for its initial-state shift.", "r²SCAN": -0.86, "HSE06": -0.88, "PBEsol": -0.82}, {"member": "B_Ga–N_i(+3)", "note": "The Ga is on or near a site of its own, 3.3 Å from the nearest part of the defect, and has 4 N at 1.90 to 2.45 Å.", "r²SCAN": 1.6, "HSE06": 1.7, "PBEsol": 1.52}, {"member": "B_Ga–N_i(-1)", "note": "The Ga is on or near a site of its own, 2.0 Å from the nearest part of the defect, and has 5 N at 1.99 to 2.20 Å. It was chosen for its initial-state shift.", "r²SCAN": -0.77, "HSE06": -0.76, "PBEsol": -0.78}, {"member": "Sc_Ga–N_i(-1)", "note": "The Ga is on or near a site of its own, 2.2 Å from the nearest part of the defect, and has 5 N at 1.96 to 2.17 Å. It was chosen for its initial-state shift.", "r²SCAN": -0.72, "HSE06": -0.71, "PBEsol": -0.72}, {"member": "Si_Ga–N_i(0)", "note": "The Ga is on or near a site of its own, 2.7 Å from the nearest part of the defect, and has 4 N at 1.84 to 1.95 Å. It was chosen for its initial-state shift.", "r²SCAN": -0.47, "HSE06": -0.49, "PBEsol": -0.43}], "agreement": {"margin": 0.1, "all methods": {"on_each_member's_sign": {"agree": 6, "disagree": 0}, "on_each_pair's_order": {"agree": 12, "disagree": 0, "too_close_to_tell": 3}}, "HSE06 against r²SCAN": {"on_each_member's_sign": {"agree": 6, "disagree": 0}, "on_each_pair's_order": {"agree": 13, "disagree": 0, "too_close_to_tell": 2}, "mean_difference": 0.03, "mean_absolute_difference_as_percent_of_the_mean_size": 4.1, "mean_absolute_difference_in_changes_between_members_as_percent_of_their_mean_size": 4.6}, "PBEsol against r²SCAN": {"on_each_member's_sign": {"agree": 6, "disagree": 0}, "on_each_pair's_order": {"agree": 12, "disagree": 0, "too_close_to_tell": 3}, "mean_difference": -0.0167, "mean_absolute_difference_as_percent_of_the_mean_size": 4.1, "mean_absolute_difference_in_changes_between_members_as_percent_of_their_mean_size": 4.8}}}, {"quantity": "the N 1s shift of any N that is bonded to H, or else of the defect's own N, or else of the one whose bonds it changes most, or if our count of bonds finds none, of the one within 5.5 Å that has the largest initial-state shift, against its own site in the perfect crystal (or, if it's on none, the mean of the sites), in eV", "methods_and_checks": ["Each is a ΔSCF shift in VASP, with a whole core hole, on r²SCAN's structure in a cell of 156 sites, and is positive for a higher binding energy. A small v is a vacancy. This method missed its lab check: r²SCAN's shifts of hosts' atoms were a mean 56% off those measured for the same bonds at surfaces, at interfaces and in films, mostly too large at charged defects and too small at neutral ones, and its shifts of guests were 89% off. That of Si–H in silicon had the wrong sign, and no metal's line was checked."], "members": [{"member": "Al_Ga–N_i(-1)", "note": "The N is part of the defect itself, on no site of N's own or sharing one, and has 1 N at 1.49 Å, 2 Ga at 1.80 to 2.12 Å and 1 Al at 1.85 Å.", "r²SCAN": -1.09, "HSE06": -1.15, "PBEsol": -1.04}, {"member": "B_Ga–N_i(-1)", "note": "The N is part of the defect itself, on no site of N's own or sharing one, and has 1 B at 1.44 Å, 1 N at 1.47 Å and 1 Ga at 2.00 Å.", "r²SCAN": -1.01, "HSE06": -1.07, "PBEsol": -0.97}, {"member": "Ge_Ga–N_i(0)", "note": "The N is part of the defect itself, on no site of N's own or sharing one, and has 1 N at 1.43 Å and 2 Ga at 1.84 Å. Another N shifts the other way, by +0.48 eV in r²SCAN.", "r²SCAN": -0.5, "HSE06": -0.56, "PBEsol": -0.44}, {"member": "Sc_Ga–N_i(-1)", "note": "The N is part of the defect itself, on no site of N's own or sharing one, and has 1 N at 1.45 Å, 2 Ga at 1.80 to 2.17 Å and 1 Sc at 1.99 Å.", "r²SCAN": -1.03, "HSE06": -1.09, "PBEsol": -0.96}, {"member": "Si_Ga–N_i(0)", "note": "The N is part of the defect itself, on no site of N's own or sharing one, and has 1 N at 1.44 Å, 1 Si at 1.66 Å and 1 Ga at 1.86 Å. Another N's initial-state shift in r²SCAN is the other way, +0.40 eV against this one's -0.77.", "r²SCAN": -0.25, "HSE06": -0.3, "PBEsol": -0.22}, {"member": "Sn_Ga–N_i(0)", "note": "The N is part of the defect itself, on no site of N's own or sharing one, and has 1 N at 1.45 Å, 2 Ga at 1.87 Å and 1 Sn at 2.25 Å. Another N's initial-state shift in r²SCAN is the other way, +0.28 eV against this one's -0.24.", "r²SCAN": -0.05, "HSE06": -0.1, "PBEsol": 0.0}], "agreement": {"margin": 0.1, "all methods": {"on_each_member's_sign": {"agree": 5, "disagree": 0, "too_close_to_tell": 1}, "on_each_pair's_order": {"agree": 12, "disagree": 0, "too_close_to_tell": 3}}, "HSE06 against r²SCAN": {"on_each_member's_sign": {"agree": 5, "disagree": 0, "too_close_to_tell": 1}, "on_each_pair's_order": {"agree": 12, "disagree": 0, "too_close_to_tell": 3}, "mean_difference": -0.0567, "mean_absolute_difference_as_percent_of_the_mean_size": 8.7, "mean_absolute_difference_in_changes_between_members_as_percent_of_their_mean_size": 1.0}, "PBEsol against r²SCAN": {"on_each_member's_sign": {"agree": 5, "disagree": 0, "too_close_to_tell": 1}, "on_each_pair's_order": {"agree": 12, "disagree": 0, "too_close_to_tell": 3}, "mean_difference": 0.05, "mean_absolute_difference_as_percent_of_the_mean_size": 7.6, "mean_absolute_difference_in_changes_between_members_as_percent_of_their_mean_size": 3.2}}}]}